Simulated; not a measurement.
{"material": "P4₁2₁2 Ti₅Si₄(001) on Fm-3m PbSe(100)", "family": "metals on semiconductors and insulators", "design": {"substrate": "PbSe", "film": "Ti5Si4", "fit": 1}, "method": "One abrupt interface between two stoichiometric slabs in vacuum, at 0 K, with the film strained to the substrate. Indices are on the axes of each space group's standard setting. Each crystal was relaxed beforehand in r²SCAN+rVV10 in VASP. The learned potential PET-MAD ranked its faces and endings, and with D3 chose the arrangement, and but for magnetic metals and some other magnets set the film's thinning and inner displacements and each slab's far face, which DFT holds as they are. r²SCAN+rVV10 in our DFT code (PAW, 480 eV, dipole correction) relaxed up to 6 Å on each side of the interface, and the same atoms of each slab alone, for up to three pairs of endings. The values are those of the pair with the highest work of separation less the cost of its two cuts, which is the potential's less what the bare slabs gain in DFT. Band edges are those of the unstrained bulk crystals in HSE06, plus any spin–orbit shift, lined up by the atoms' potentials in each slab's middle, and followed to the interface along any field there. The spin–orbit shifts of PbSe are HSE06's own, on that build. They're how far the whole zone's edges move, against the mean potential, when the coupling is turned on.", "check_against_measurements": {"summary": "The barriers were compared with published measurements on 249 pairs, whatever face was measured and with a pair's two barriers related by its measured gap, and were 0.45 eV off for electrons and 0.53 for holes (root mean square), with the largest misses on wide gaps. Their differences between two substrates under one metal beat predicting none, though for electrons only narrowly without the gaps of over 5 eV, but those between two metals on one substrate didn't: they were 0.44 eV off against 0.38, though 70% of those measured at 0.2 eV or more had the right sign. The works were compared with those of 62 pairs, mostly from liquid drops on ceramics or glass and then raised by 28% (the median by which the solid metals' calculated surface energies exceed their liquids' measured surface tensions), and were 0.76 J/m² too high on average, most of all on nitrides, SiC and diamond, and their differences were worse than predicting none (1.04 against 0.54 J/m²). The dipole is unchecked. Where two metals' barriers were calculated to differ by 0.65 eV or more, the measured difference was typically a third of that, so a ranking of metals is the calculation's, and may not hold in real contacts. The 25 electron barriers that were calculated at 0.6 eV or less, with 1.5 eV or more for holes, were 0.5 eV too low on average. About a fifth of the library was added after this comparison: most of its magnets, ordered alloys and semimetals, every crystal of over 24 atoms, and those with Pr, Nd or a noble gas. Eleven electron barriers with those metals, seven of them Cr's, were then 0.77 eV off, or 0.43 without Cr on BN, which was 2.2 eV too low. Three more were stopped unfinished.", "properties": {"electron barrier": {"bar": "missed, with an error in a change of substrate of 0.63 eV, against a bar of 0.40 and 1.31 for predicting no change", "least_change_taken_as_resolved": "0.65 eV"}, "hole barrier": {"bar": "missed, with an error in a change of substrate of 0.80 eV, against a bar of 0.40 and 1.71 for predicting no change", "least_change_taken_as_resolved": "0.8 eV"}}, "failed": {"a barrier's change between two metals on one substrate": "an error of 0.44 eV, against a bar of 0.40 and 0.38 for predicting no change", "work of separation": "an error in a change of 1.04 J/m², against a bar of 0.45 and 0.54 for predicting no change"}}, "known_limit": "Against measurements of liquid metals on crystals with a gap, this method's works of separation did worse than predicting no change. They are those of ideal, clean faces, and can be many times the measured ones, above all on diamond, SiC and nitrides. Our DFT code often warns that a k-mesh, which is shifted off Γ, lacks the crystal's symmetry. For 107 bulk crystals with that warning, the HSE06 gaps were within 0.1 eV of VASP's. Its effect on the slabs is untested.", "warnings": ["Only those faces of Ti₅Si₄ that have small cells were tried, so it may have one of lower energy.", "Nothing tests how far the two crystals would react in time, or whether this interface could be grown. Other faces, endings or oxygen contents can give very different values."], "caution": "Some of these results are doubtful; see the notes after them.", "substrate": {"formula": "PbSe", "space_group": "Fm-3m", "lattice_lengths_A": [6.145, 6.145, 6.145], "face": "(100)", "cells_in_the_ending": 1, "outer_planes_before_relaxing": "PbSe, PbSe at 3.1 Å", "on_the_relaxed_bare_face": "each element's outermost atom lies at a depth of 0.0 Å for Se and 0.1 Å for Pb", "hse06_gap_eV": 0.15, "r2scan_rvv10_gap_without_spin_orbit_coupling_eV": 0.57, "spin_orbit_coupling_included": true, "bare_ionisation_energy_eV": 4.52, "bare_electron_affinity_eV": 4.37}, "film": {"formula": "Ti5Si4", "space_group": "P4_12_12", "lattice_lengths_A": [6.679, 6.679, 12.144], "face": "(001)", "cells_in_the_ending": 1, "outer_planes_before_relaxing": "Si, Ti at 0.4 Å, Ti at 0.8 Å, Ti at 1.2 Å (the cut goes through a plane of Si₂, and leaves it partly filled, with Si)", "on_the_relaxed_bare_face": "each element's outermost atom lies at a depth of 0.0 Å for Si and 0.7 Å for Ti", "note": "The lattice lengths are the unstrained crystal's, and the bare levels the strained film's.", "bare_work_function_eV": 4.03}, "fit": "2 cells of Ti₅Si₄(001) on 5 of PbSe(100), with [1-10] along [01-3], in 94.4 Å² and 152 atoms; the film is strained by +2.9% and +2.9% in the plane and −1.2% along its normal", "values": {"electron_barrier_eV": null, "hole_barrier_eV": null, "work_of_separation_J_per_m2": 1.7, "shortest_distance_across_A": 2.52, "interface_dipole_eV": null}, "standard_errors": {"work_of_separation_J_per_m2": 0.08, "electron_barrier_eV": null, "hole_barrier_eV": null, "interface_dipole_eV": null, "shortest_distance_across_A": 0.03}, "definitions": {"electron_barrier_eV": "The substrate's conduction edge less the Fermi level.", "hole_barrier_eV": "The Fermi level less the substrate's valence edge.", "work_of_separation_J_per_m2": "The energy to part the interface into two relaxed slabs, with the film still strained.", "shortest_distance_across_A": "The shortest distance between an atom of the substrate and one of the film.", "interface_dipole_eV": "How far joining raises the film's levels against the substrate's, from where a common vacuum level puts them.", "standard_errors": "Rough allowances for tied endings, a field in a slab, charge in r²SCAN's bands or a semimetal's gap on the k-mesh. They aren't statistical, and leave out the method's own error."}, "search": ["the learned potential PET-MAD, with D3's dispersion, relaxed 48 placings of 3 pairs of endings, and has a work of separation of 1.86 J/m² for this one", "PbSe ends, before relaxing and in one cell of its face, in PbSe, PbSe at 3.1 Å", "Ti₅Si₄ ends, before relaxing and in one cell of its face, in Si, Ti at 0.4 Å, Ti at 0.8 Å, Ti at 1.2 Å (the cut goes through a plane of Si₂, and leaves it partly filled, with Si)", "Ti₅Si₄ is chiral, and the search may have laid it in either hand"], "other_endings": null, "bonding": "shortest distance across 2.52 Å (Ti–Se, the film's atom first); contacts within 1.17 times their covalent radii and 0.7 Å of both atoms' shortest: Ti–Se 12.7 per nm² at 2.52–3.12 Å, Si–Pb 4.2 per nm² at 2.76–2.95 Å, Ti–Pb 3.2 per nm² at 2.89–3.45 Å", "structure": {"cell_A": [[4.345, 8.69, 0.0], [-8.69, 4.345, 0.0], [0.0, 0.0, 48.0]], "symbols": "Pb Se Pb Se Pb Se Pb Se Pb Se Pb Se Pb Se Pb Se Pb Se Pb Se Pb Se Pb Se Pb Se Pb Se Pb Se Pb Se Pb Se Pb Se Pb Se Pb Se Pb Se Pb Se Pb Se Pb Se Pb Se Pb Se Pb Se Pb Se Pb Se Pb Se Pb Se Pb Se Pb Se Pb Se Pb Se Pb Se Pb Se Pb Se Pb Se Pb Se Si Ti Ti Si Si Ti Ti Ti Si Si Ti Ti Si Si Ti Ti Ti Si Si Ti Ti Si Si Ti Ti Ti Si Si Ti Ti Si Si Ti Ti Ti Si Si Ti Ti Si Si Ti Ti Ti Si Si Ti Ti Si Si Ti Ti Ti Si Si Ti Ti Si Si Ti Ti Ti Si Si Ti Ti Si Si Ti Ti Ti Si", "substrate_atoms": 80, "positions_from_the_learned_potential_A": [[-2.18, 6.52, 6.66], [-4.35, 4.34, 6.63], [-4.35, 4.34, 9.53], [-2.18, 6.51, 9.54], [-2.17, 6.52, 12.74], [-4.35, 4.35, 12.74], [-4.35, 4.35, 15.81], [-2.17, 6.52, 15.81], [-2.17, 6.52, 18.89], [-4.35, 4.35, 18.89], [-4.35, 4.35, 21.96], [-2.17, 6.52, 21.96], [-2.12, 6.47, 24.92], [-4.35, 4.42, 24.96], [-3.29, 3.14, 27.96], [-2.47, 6.05, 28.95], [-2.18, 10.86, 6.66], [-4.35, 8.68, 6.63], [-4.35, 8.69, 9.53], [-2.18, 10.86, 9.54], [-2.17, 10.86, 12.74], [-4.35, 8.69, 12.74], [-4.35, 8.69, 15.81], [-2.17, 10.86, 15.81], [-2.17, 10.86, 18.89], [-4.35, 8.69, 18.89], [-4.35, 8.69, 21.96], [-2.17, 10.86, 21.96], [-2.1, 10.83, 24.94], [-4.31, 8.8, 24.93], [-4.47, 7.85, 27.8], [-1.18, 10.02, 27.98], [-6.52, 6.52, 6.66], [-4.35, 13.03, 6.63], [4.34, 8.69, 9.53], [-6.52, 6.51, 9.54], [-6.52, 6.52, 12.74], [0.0, 0.0, 12.74], [0.0, 0.0, 15.81], [-6.52, 6.52, 15.81], [-6.52, 6.52, 18.89], [0.0, 0.0, 18.89], [0.0, 0.0, 21.96], [-6.52, 6.52, 21.96], [-6.49, 6.38, 24.88], [-8.67, 4.37, 25.0], [-3.29, 11.94, 28.73], [-6.26, 5.97, 29.62], [2.17, 6.52, 6.66], [-0.0, 4.34, 6.63], [-0.0, 4.34, 9.53], [2.17, 6.51, 9.54], [2.17, 6.52, 12.74], [0.0, 4.35, 12.74], [0.0, 4.35, 15.81], [2.17, 6.52, 15.81], [2.17, 6.52, 18.89], [0.0, 4.35, 18.89], [0.0, 4.35, 21.96], [2.17, 6.52, 21.96], [2.16, 6.49, 24.98], [-0.04, 4.4, 24.98], [0.15, 2.73, 27.64], [1.9, 5.15, 28.37], [-2.18, 2.17, 6.66], [-0.0, 8.68, 6.63], [-0.0, 8.69, 9.53], [-2.18, 2.17, 9.54], [-2.17, 2.17, 12.74], [0.0, 8.69, 12.74], [0.0, 8.69, 15.81], [-2.17, 2.17, 15.81], [-2.17, 2.17, 18.89], [0.0, 8.69, 18.89], [0.0, 8.69, 21.96], [-2.17, 2.17, 21.96], [-2.21, 2.06, 24.95], [0.02, 8.68, 24.87], [0.02, 7.47, 28.71], [2.66, 8.68, 29.42], [0.38, 7.82, 41.37], [1.62, 9.88, 41.08], [-0.49, 5.57, 41.0], [-2.88, 6.16, 40.54], [1.92, 4.88, 40.44], [0.7, 2.28, 39.89], [-2.14, 3.65, 39.66], [-4.96, 5.05, 39.11], [-3.71, 7.71, 38.86], [0.22, 4.67, 38.69], [-1.78, 6.11, 38.16], [0.46, 10.48, 38.08], [-0.29, 8.14, 37.54], [-3.25, 4.2, 37.37], [-0.7, 2.89, 37.01], [-4.26, 6.58, 36.61], [0.84, 5.95, 36.23], [-1.79, 7.22, 35.85], [-3.12, 2.46, 35.66], [-0.2, 9.17, 35.13], [-2.38, 4.87, 35.11], [-0.04, 4.12, 34.62], [-4.84, 5.45, 34.4], [-3.47, 8.06, 34.01], [-0.69, 6.66, 33.6], [2.14, 5.22, 33.28], [0.9, 2.68, 32.88], [-3.09, 5.62, 32.76], [-1.11, 4.15, 32.28], [1.08, 8.41, 31.83], [-2.61, 2.13, 31.59], [0.43, 6.01, 31.4], [-2.27, 7.43, 31.17], [1.38, 3.77, 30.55], [-3.57, 4.39, 30.55], [-1.17, 3.25, 30.0], [-6.14, 5.64, 41.37], [-4.89, 7.7, 41.08], [-2.66, 12.09, 41.0], [3.64, 8.33, 40.54], [-4.6, 2.7, 40.44], [-1.48, 8.8, 39.89], [-4.32, 10.17, 39.66], [1.56, 7.22, 39.11], [-1.53, 1.19, 38.86], [-1.96, 11.19, 38.69], [-3.95, 12.63, 38.16], [-6.06, 8.31, 38.08], [-6.81, 5.97, 37.54], [-5.42, 10.71, 37.37], [-2.87, 9.41, 37.01], [2.25, 8.75, 36.61], [-5.67, 3.78, 36.23], [-8.31, 5.05, 35.85], [-5.29, 8.98, 35.66], [-6.71, 6.99, 35.16], [-4.56, 11.39, 35.08], [-2.23, 10.64, 34.54], [1.68, 7.65, 34.33], [-1.32, 1.51, 33.98], [-7.2, 4.47, 33.57], [-4.35, 3.05, 33.27], [-1.23, 9.17, 32.79], [3.46, 7.76, 32.71], [-3.25, 10.66, 32.09], [-5.52, 6.25, 32.08], [-4.78, 8.59, 31.66], [-6.02, 3.82, 31.38], [-0.05, 1.04, 31.19], [-0.76, 10.36, 30.45], [2.89, 6.37, 30.48], [-3.42, 9.38, 29.89]], "relaxed_positions_A": [[-2.18, 6.52, 6.66], [-4.35, 4.34, 6.63], [-4.35, 4.34, 9.53], [-2.18, 6.51, 9.54], [-2.17, 6.52, 12.74], [-4.35, 4.35, 12.74], [-4.35, 4.35, 15.81], [-2.17, 6.52, 15.81], [-2.17, 6.52, 18.89], [-4.35, 4.35, 18.89], [-4.35, 4.35, 21.96], [-2.17, 6.52, 21.96], [-2.11, 6.46, 24.93], [-4.34, 4.41, 24.97], [-3.3, 3.17, 27.94], [-2.49, 6.07, 28.92], [-2.18, 10.86, 6.66], [-4.35, 8.68, 6.63], [-4.35, 8.69, 9.53], [-2.18, 10.86, 9.54], [-2.17, 10.86, 12.74], [-4.35, 8.69, 12.74], [-4.35, 8.69, 15.81], [-2.17, 10.86, 15.81], [-2.17, 10.86, 18.89], [-4.35, 8.69, 18.89], [-4.35, 8.69, 21.96], [-2.17, 10.86, 21.96], [-2.11, 10.84, 24.94], [-4.28, 8.77, 24.92], [-4.5, 7.9, 27.82], [-1.22, 10.07, 27.95], [-6.52, 6.52, 6.66], [-4.35, 13.03, 6.63], [4.34, 8.69, 9.53], [-6.52, 6.51, 9.54], [-6.52, 6.52, 12.74], [0.0, 0.0, 12.74], [0.0, 0.0, 15.81], [-6.52, 6.52, 15.81], [-6.52, 6.52, 18.89], [0.0, 0.0, 18.89], [0.0, 0.0, 21.96], [-6.52, 6.52, 21.96], [-6.49, 6.41, 24.89], [-8.66, 4.34, 25.0], [-3.4, 11.98, 28.76], [-6.21, 5.95, 29.64], [2.17, 6.52, 6.66], [-0.0, 4.34, 6.63], [-0.0, 4.34, 9.53], [2.17, 6.51, 9.54], [2.17, 6.52, 12.74], [0.0, 4.35, 12.74], [0.0, 4.35, 15.81], [2.17, 6.52, 15.81], [2.17, 6.52, 18.89], [0.0, 4.35, 18.89], [0.0, 4.35, 21.96], [2.17, 6.52, 21.96], [2.17, 6.48, 24.98], [-0.02, 4.35, 24.98], [0.05, 2.59, 27.66], [1.86, 5.11, 28.37], [-2.18, 2.17, 6.66], [-0.0, 8.68, 6.63], [-0.0, 8.69, 9.53], [-2.18, 2.17, 9.54], [-2.17, 2.17, 12.74], [0.0, 8.69, 12.74], [0.0, 8.69, 15.81], [-2.17, 2.17, 15.81], [-2.17, 2.17, 18.89], [0.0, 8.69, 18.89], [0.0, 8.69, 21.96], [-2.17, 2.17, 21.96], [-2.21, 2.05, 24.94], [0.03, 8.65, 24.9], [-0.01, 7.5, 28.67], [2.57, 8.71, 29.48], [0.39, 7.81, 41.37], [1.63, 9.87, 41.09], [-0.48, 5.56, 41.01], [-2.87, 6.15, 40.54], [1.93, 4.87, 40.45], [0.7, 2.27, 39.89], [-2.14, 3.64, 39.66], [-4.95, 5.04, 39.11], [-3.7, 7.7, 38.87], [0.22, 4.66, 38.7], [-1.77, 6.1, 38.16], [0.46, 10.47, 38.09], [-0.28, 8.13, 37.54], [-3.25, 4.19, 37.37], [-0.69, 2.88, 37.01], [-4.26, 6.57, 36.61], [0.85, 5.94, 36.23], [-1.78, 7.21, 35.86], [-3.11, 2.45, 35.66], [-0.2, 9.16, 35.12], [-2.38, 4.86, 35.1], [-0.03, 4.12, 34.63], [-4.83, 5.44, 34.41], [-3.45, 8.07, 34.0], [-0.7, 6.66, 33.59], [2.16, 5.2, 33.27], [0.9, 2.68, 32.89], [-3.1, 5.61, 32.74], [-1.12, 4.13, 32.3], [1.05, 8.39, 31.83], [-2.63, 2.14, 31.61], [0.42, 5.98, 31.41], [-2.26, 7.43, 31.16], [1.35, 3.71, 30.54], [-3.63, 4.43, 30.52], [-1.2, 3.32, 30.0], [-6.13, 5.63, 41.37], [-4.89, 7.69, 41.09], [-2.66, 12.08, 41.01], [3.65, 8.32, 40.54], [-4.59, 2.69, 40.45], [-1.47, 8.79, 39.89], [-4.31, 10.16, 39.66], [1.57, 7.21, 39.11], [-1.53, 1.18, 38.87], [-1.95, 11.18, 38.7], [-3.94, 12.62, 38.16], [-6.06, 8.3, 38.09], [-6.8, 5.96, 37.54], [-5.42, 10.7, 37.37], [-2.86, 9.4, 37.01], [2.26, 8.74, 36.61], [-5.67, 3.77, 36.23], [-8.3, 5.04, 35.86], [-5.28, 8.97, 35.66], [-6.71, 6.97, 35.16], [-4.57, 11.38, 35.07], [-2.22, 10.63, 34.55], [1.68, 7.63, 34.33], [-1.32, 1.5, 33.97], [-7.21, 4.47, 33.57], [-4.35, 3.07, 33.27], [-1.24, 9.19, 32.79], [3.45, 7.76, 32.69], [-3.26, 10.68, 32.1], [-5.52, 6.26, 32.11], [-4.74, 8.6, 31.67], [-6.07, 3.84, 31.35], [-0.04, 1.03, 31.19], [-0.78, 10.35, 30.42], [2.85, 6.33, 30.42], [-3.38, 9.38, 29.88]], "largest_force_eV_per_A": 0.029}, "notes_on_the_results": {"warnings": ["Spin–orbit coupling may close or invert PbSe's gap, so its edges may be out by a few tenths of an eV.", "The Fermi level has reached r²SCAN's own conduction band, whose carriers hold it back, so the barriers are less sure. The edges are read just behind the relaxed atoms.", "The joined cell has rearranged, moving an atom of Se in PbSe by 2.6 Å, and another search could end elsewhere.", "The comparison with measurements had no search of the whole zone, and took every spin–orbit shift from r²SCAN, so it doesn't test how the edges of PbSe are found here.", "Another pair of endings ties with the first, in this ranking or in the potential's alone, so its values could have come first."], "why_null": "Values of electron_barrier_eV, hole_barrier_eV, interface_dipole_eV and other_endings that aren't known to be sound are left out."}, "run_times": ["structure search with the learned potential PET-MAD and D3 (152 atoms): 227 s on 16 vCPUs (Intel Xeon).", "r²SCAN+rVV10 potentials and edges of a bulk crystal in our DFT code (2 atoms): 4 s on 16 vCPUs (AMD EPYC).", "HSE06 band edges of a bulk crystal in our DFT code (2 atoms): 6 s on 16 vCPUs (AMD EPYC).", "r²SCAN+rVV10 relaxation of a slab in our DFT code, 7 runs (72 to 152 atoms): 51 to 542 s each on 16 vCPUs (AMD EPYC).", "r²SCAN+rVV10 single point of a slab in our DFT code, 3 runs (152 atoms): 295 to 398 s each on 60 vCPUs (Intel Xeon).", "r²SCAN+rVV10 single point of a slab in our DFT code, 4 runs (72 to 80 atoms): 54 to 85 s each on 16 vCPUs (AMD EPYC).", "HSE06 band edges of PbSe, at listed points and over the zone, in our DFT code (2 atoms): 9 s on 16 vCPUs (Intel Xeon).", "HSE06 band edges of PbSe over the zone, without and with spin–orbit coupling, each started from r²SCAN, in our DFT code (2 atoms): 41 s on 16 vCPUs (Intel Xeon)."]}